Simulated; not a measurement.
{"series": "The slip by 1/2[0 1 -1] on (0 1 1) in C54 crystals", "what_changes": "the crystal", "about": "These values are gathered from the members' own records, and the series may have further members that aren't given here. A pair of members is compared in the methods that have both. The methods disagree on it if two put it in opposite orders, each by more than any stated margin, and it's otherwise too close to tell if one is within that margin. Signs are counted likewise. A percentage is null where the mean size is within the margin. Agreement between methods doesn't show that they're right.", "quantities": [{"quantity": "the highest energy on the straight path, in mJ/m²", "methods_and_checks": ["r²SCAN relaxed a member in our DFT code, with plane waves and PAW, and any other functional is a single point on that structure, scaled to its own volume but for HSE06 and TASK. The energy of slip hasn't been checked against measurements."], "members": [{"member": "TiSi2", "r2SCAN": 2214.0, "PBEsol": 2196.0, "RPBE": 1951.0, "LDA": 2250.0}, {"member": "TiGe2", "r2SCAN": 1361.0, "PBEsol": 1430.0, "RPBE": 1163.0, "LDA": 1493.0, "r2SCAN in VASP": 1357.0}], "agreement": {"margin": 5.0, "all methods": {"on_each_member's_sign": {"agree": 2, "disagree": 0}, "on_each_pair's_order": {"agree": 1, "disagree": 0}}, "PBEsol against r2SCAN": {"on_each_member's_sign": {"agree": 2, "disagree": 0}, "on_each_pair's_order": {"agree": 1, "disagree": 0}, "mean_difference": 25.5, "mean_absolute_difference_as_percent_of_the_mean_size": 2.4, "mean_absolute_difference_in_changes_between_members_as_percent_of_their_mean_size": 10.2}, "RPBE against r2SCAN": {"on_each_member's_sign": {"agree": 2, "disagree": 0}, "on_each_pair's_order": {"agree": 1, "disagree": 0}, "mean_difference": -230.0, "mean_absolute_difference_as_percent_of_the_mean_size": 12.9, "mean_absolute_difference_in_changes_between_members_as_percent_of_their_mean_size": 7.6}, "LDA against r2SCAN": {"on_each_member's_sign": {"agree": 2, "disagree": 0}, "on_each_pair's_order": {"agree": 1, "disagree": 0}, "mean_difference": 84.0, "mean_absolute_difference_as_percent_of_the_mean_size": 4.7, "mean_absolute_difference_in_changes_between_members_as_percent_of_their_mean_size": 11.3}}}]}